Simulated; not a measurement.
{"series": "Reactions of Cu(hfac)(cod) in the gas: abstraction at C–H", "what_changes": "the other molecule", "about": "These values are gathered from the members' own records, and the series may have further members that aren't given here. A pair of members is compared in the methods that have both. The methods disagree on it if two put it in opposite orders, each by more than any stated margin, and it's otherwise too close to tell if one is within that margin. Signs are counted likewise. A percentage is null where the mean size is within the margin. Agreement between methods doesn't show that they're right.", "quantities": [{"quantity": "the reaction's enthalpy at 298 K, in kJ/mol", "methods_and_checks": ["Single points in def2-TZVPD in PySCF, on ωB97X-D3(BJ) structures (or in a few cases ωB97X-V's) that the learned potential OrbMol-v2 proposed, with harmonic thermal terms. Each is one reaction of free molecules in the gas, which was listed by rule, and the pair may react faster in another way. Against measurements on small molecules, ωB97M-V missed three of our five marks. Its reaction enthalpies are off by 7 kJ/mol on average (8%) in 27 cases with no transition metal, which passed, and by 20 (24%) in 14 with one, which missed. Its 16 rates of abstraction are off threefold on average, which passed. Its 12 other rates are off twentyfold, and their changes between like cases by 106%, which missed. The worst are its only two of transition metals: Ti(NMe2)4 with NH3 is ten million times too slow, for no known reason, and Fe(CO)4 with H2, which changes spin, 20,000 times too fast. Its 20 activation energies are off by 7 kJ/mol (42%), which missed. In that order CCSD(T), which lacks that Ti case, is off by 6%, 16%, elevenfold, eightfold and 21%. Four more cases have no calculated rate. Nearly all the rates are of silanes and germanes, and none is of Mo, W, Ru, Rh or Ir, nor of an exchange between centres, a silylation, an addition to an oxo or a transfer of O."], "members": [{"member": "Cu(hfac)(cod) + CH3 → Cu(cyclo[CH2CH2CHCHCH2CHCHCH])(hfac) + CH4 (cod is 1,5-cyclooctadiene, C8H12) (hfac is hexafluoroacetylacetonate, C5HO2F6)", "ωB97M-V": -77.1, "PW6B95-D3(BJ)": -89.6, "PBE0-D3(BJ)": -81.9, "r²SCAN-D4": -82.3}, {"member": "Cu(hfac)(cod) + H → Cu(cyclo[CH2CH2CHCHCH2CHCHCH])(hfac) + H2 (cod is 1,5-cyclooctadiene, C8H12) (hfac is hexafluoroacetylacetonate, C5HO2F6)", "ωB97M-V": -69.5, "PW6B95-D3(BJ)": -81.4, "PBE0-D3(BJ)": -70.8, "r²SCAN-D4": -91.1}, {"member": "Cu(hfac)(cod) + OH → Cu(cyclo[CH2CH2CHCHCH2CHCHCH])(hfac) + H2O (cod is 1,5-cyclooctadiene, C8H12) (hfac is hexafluoroacetylacetonate, C5HO2F6)", "note": "Its own record has doubts.", "ωB97M-V": -127.9, "PW6B95-D3(BJ)": -136.8, "PBE0-D3(BJ)": -133.7, "r²SCAN-D4": -140.7}], "agreement": {"margin": 4.0, "all methods": {"on_each_member's_sign": {"agree": 3, "disagree": 0}, "on_each_pair's_order": {"agree": 2, "disagree": 1}}, "PW6B95-D3(BJ) against ωB97M-V": {"on_each_member's_sign": {"agree": 3, "disagree": 0}, "on_each_pair's_order": {"agree": 3, "disagree": 0}, "mean_difference": -11.1, "mean_absolute_difference_as_percent_of_the_mean_size": 12.1, "mean_absolute_difference_in_changes_between_members_as_percent_of_their_mean_size": 6.2}, "PBE0-D3(BJ) against ωB97M-V": {"on_each_member's_sign": {"agree": 3, "disagree": 0}, "on_each_pair's_order": {"agree": 3, "disagree": 0}, "mean_difference": -3.97, "mean_absolute_difference_as_percent_of_the_mean_size": 4.3, "mean_absolute_difference_in_changes_between_members_as_percent_of_their_mean_size": 7.7}, "r²SCAN-D4 against ωB97M-V": {"on_each_member's_sign": {"agree": 3, "disagree": 0}, "on_each_pair's_order": {"agree": 2, "disagree": 1}, "mean_difference": -13.2, "mean_absolute_difference_as_percent_of_the_mean_size": 14.4, "mean_absolute_difference_in_changes_between_members_as_percent_of_their_mean_size": 28.1}}}, {"quantity": "the enthalpy of the fastest path's highest saddle over the free reactants at 298 K, in kJ/mol", "methods_and_checks": ["Single points in def2-TZVPD in PySCF, on ωB97X-D3(BJ) structures (or in a few cases ωB97X-V's) that the learned potential OrbMol-v2 proposed, with harmonic thermal terms. Each is one reaction of free molecules in the gas, which was listed by rule, and the pair may react faster in another way. Against measurements on small molecules, ωB97M-V missed three of our five marks. Its reaction enthalpies are off by 7 kJ/mol on average (8%) in 27 cases with no transition metal, which passed, and by 20 (24%) in 14 with one, which missed. Its 16 rates of abstraction are off threefold on average, which passed. Its 12 other rates are off twentyfold, and their changes between like cases by 106%, which missed. The worst are its only two of transition metals: Ti(NMe2)4 with NH3 is ten million times too slow, for no known reason, and Fe(CO)4 with H2, which changes spin, 20,000 times too fast. Its 20 activation energies are off by 7 kJ/mol (42%), which missed. In that order CCSD(T), which lacks that Ti case, is off by 6%, 16%, elevenfold, eightfold and 21%. Four more cases have no calculated rate. Nearly all the rates are of silanes and germanes, and none is of Mo, W, Ru, Rh or Ir, nor of an exchange between centres, a silylation, an addition to an oxo or a transfer of O."], "members": [{"member": "Cu(hfac)(cod) + CH3 → Cu(cyclo[CH2CH2CHCHCH2CHCHCH])(hfac) + CH4 (cod is 1,5-cyclooctadiene, C8H12) (hfac is hexafluoroacetylacetonate, C5HO2F6)", "ωB97M-V": 32.5, "PW6B95-D3(BJ)": 19.9, "PBE0-D3(BJ)": 14.6, "r²SCAN-D4": 11.4}, {"member": "Cu(hfac)(cod) + H → Cu(cyclo[CH2CH2CHCHCH2CHCHCH])(hfac) + H2 (cod is 1,5-cyclooctadiene, C8H12) (hfac is hexafluoroacetylacetonate, C5HO2F6)", "ωB97M-V": 18.7, "PW6B95-D3(BJ)": 7.1, "PBE0-D3(BJ)": 2.4, "r²SCAN-D4": -16.7}, {"member": "Cu(hfac)(cod) + OH → Cu(cyclo[CH2CH2CHCHCH2CHCHCH])(hfac) + H2O (cod is 1,5-cyclooctadiene, C8H12) (hfac is hexafluoroacetylacetonate, C5HO2F6)", "note": "Its own record has doubts.", "ωB97M-V": -54.9, "PW6B95-D3(BJ)": -63.3, "PBE0-D3(BJ)": -67.8, "r²SCAN-D4": -82.8}], "agreement": {"margin": 4.0, "all methods": {"on_each_member's_sign": {"agree": 2, "disagree": 1}, "on_each_pair's_order": {"agree": 3, "disagree": 0}}, "PW6B95-D3(BJ) against ωB97M-V": {"on_each_member's_sign": {"agree": 3, "disagree": 0}, "on_each_pair's_order": {"agree": 3, "disagree": 0}, "mean_difference": -10.9, "mean_absolute_difference_as_percent_of_the_mean_size": 30.7, "mean_absolute_difference_in_changes_between_members_as_percent_of_their_mean_size": 4.8}, "PBE0-D3(BJ) against ωB97M-V": {"on_each_member's_sign": {"agree": 2, "disagree": 0, "too_close_to_tell": 1}, "on_each_pair's_order": {"agree": 3, "disagree": 0}, "mean_difference": -15.7, "mean_absolute_difference_as_percent_of_the_mean_size": 44.4, "mean_absolute_difference_in_changes_between_members_as_percent_of_their_mean_size": 5.7}, "r²SCAN-D4 against ωB97M-V": {"on_each_member's_sign": {"agree": 2, "disagree": 1}, "on_each_pair's_order": {"agree": 3, "disagree": 0}, "mean_difference": -28.1, "mean_absolute_difference_as_percent_of_the_mean_size": 79.5, "mean_absolute_difference_in_changes_between_members_as_percent_of_their_mean_size": 16.4}}}]}